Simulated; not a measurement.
{"material": "amorphous Si₆₉Sr₁₈Y₁₃ oxynitride with 5% N", "family": "silicate, aluminate and oxynitride glasses", "design": {"Al": 0, "Mg": 0, "Sr": 18, "La": 0, "Y": 13, "Sc": 0, "Ta": 0, "Ti": 0, "nitrogen": 5}, "nominal_atomic_percent": {"Si": 25.44, "Sr": 6.64, "Y": 4.79, "O": 59.97, "N": 3.16}, "method": "One small cell of this glass, which a learned potential quenched from the melt. r²SCAN in the DFT code relaxed the atoms without spin, in a cell whose volume the potential had set, and HSE06 was run on the result. A gap lies between a cell's highest filled and lowest empty levels at Γ, so tail and defect states count. The formation energy is from the elements' crystals and O₂ and N₂ molecules, with no correction. The quench is many orders of magnitude faster than any real melt's, and the glass has no hydrogen or pores, so a deposited film may be denser or lighter. This composition may crystallise, unmix or lose nitrogen when it is really melted.", "check_against_measurements": "None of these values has been checked against measurements.", "atoms_in_the_cell": {"N": 3, "O": 48, "Si": 21, "Sr": 6, "Y": 3}, "shows_crystalline_order": false, "formation_energy_ev_per_atom": -3.004, "r2scan_gap_ev": 4.19, "hse06_gap_ev": 5.129, "relaxation": {"converged": true, "steps": 8, "energy_change_ev": -0.119, "largest_force_left_ev_per_angstrom": 0.04}, "structure_from_the_learned_potential": {"cubic_cell_side_angstrom": 10.551, "positions_angstrom": {"N": [[2.533, 8.543, 8.477], [7.618, 4.248, 2.435], [1.56, 5.95, 9.457]], "O": [[4.533, 6.132, 5.326], [8.809, 7.142, 9.64], [0.404, 1.991, 6.382], [8.402, 1.983, 6.561], [8.501, 9.231, 0.378], [2.37, 6.524, 1.453], [9.828, 4.341, 7.06], [3.162, 4.053, 2.944], [8.129, 8.819, 4.198], [0.393, 0.711, 1.32], [5.725, 2.092, 6.93], [0.82, 2.782, 10.197], [3.722, 8.5, 6.072], [6.951, 0.483, 9.651], [2.577, 2.078, 4.799], [1.37, 0.212, 9.49], [1.33, 4.376, 4.923], [2.21, 6.47, 6.852], [5.315, 0.106, 1.095], [1.994, 10.508, 6.481], [2.4, 7.019, 4.259], [4.35, 8.631, 2.603], [5.246, 4.904, 1.054], [9.489, 7.391, 7.001], [6.943, 7.371, 7.898], [0.922, 8.378, 0.122], [0.915, 2.722, 2.863], [5.375, 8.173, 0.15], [3.043, 2.183, 7.387], [4.334, 10.48, 7.673], [4.163, 6.2, 8.709], [7.785, 6.805, 1.391], [9.776, 8.281, 2.174], [6.335, 2.381, 0.952], [0.065, 8.052, 4.644], [8.929, 1.842, 2.727], [0.219, 0.283, 3.889], [8.918, 6.298, 3.765], [10.25, 6.321, 0.812], [9.447, 0.964, 9.747], [7.332, 4.513, 10.173], [8.628, 9.449, 8.313], [6.28, 6.437, 3.494], [4.713, 1.827, 9.46], [9.25, 3.567, 4.676], [6.825, 0.064, 5.519], [3.097, 9.607, 0.505], [6.937, 2.394, 4.409]], "Si": [[1.219, 6.731, 0.344], [6.915, 1.602, 5.903], [2.036, 3.388, 3.893], [9.341, 7.921, 3.693], [2.665, 6.733, 8.468], [7.61, 5.944, 2.79], [4.486, 1.544, 7.837], [8.177, 3.077, 3.549], [1.999, 9.325, 9.891], [9.652, 3.016, 6.194], [2.006, 1.613, 6.237], [4.562, 9.143, 1.103], [3.219, 6.959, 5.622], [6.628, 4.008, 0.988], [3.119, 9.511, 7.194], [8.48, 7.782, 8.166], [5.807, 1.196, 10.523], [0.009, 1.382, 2.767], [0.404, 1.254, 10.32], [8.394, 10.286, 9.705], [9.088, 7.617, 0.744]], "Sr": [[6.255, 7.942, 5.576], [7.066, 0.016, 3.004], [9.786, 4.597, 9.5], [9.794, 10.013, 6.0], [2.862, 4.022, 0.38], [1.682, 8.912, 2.852]], "Y": [[4.124, 6.11, 2.973], [0.18, 6.009, 5.667], [6.052, 6.422, 9.744]]}}, "structure_relaxed_by_dft": {"cubic_cell_side_angstrom": 10.551, "positions_angstrom": {"N": [[2.558, 8.55, 8.495], [7.614, 4.239, 2.428], [1.525, 5.97, 9.455]], "O": [[4.525, 6.131, 5.321], [8.761, 7.146, 9.667], [0.413, 2.005, 6.392], [8.406, 1.992, 6.556], [8.484, 9.246, 0.407], [2.385, 6.532, 1.433], [9.811, 4.349, 7.029], [3.127, 4.031, 2.917], [8.12, 8.793, 4.207], [0.402, 0.705, 1.341], [5.733, 2.088, 6.896], [0.82, 2.794, 10.215], [3.71, 8.494, 6.072], [6.981, 0.496, 9.63], [2.552, 2.077, 4.779], [1.406, 0.243, 9.519], [1.318, 4.386, 4.913], [2.223, 6.479, 6.853], [5.326, 0.128, 1.053], [2.013, 10.515, 6.465], [2.395, 7.017, 4.258], [4.422, 8.719, 2.638], [5.262, 4.925, 1.047], [9.53, 7.394, 7.046], [6.968, 7.36, 7.867], [0.94, 8.398, 0.116], [0.854, 2.721, 2.89], [5.358, 8.167, 0.162], [3.061, 2.181, 7.362], [4.356, 10.478, 7.642], [4.146, 6.187, 8.737], [7.763, 6.822, 1.423], [9.784, 8.292, 2.183], [6.324, 2.405, 0.913], [0.054, 8.052, 4.655], [8.887, 1.792, 2.708], [0.179, 0.274, 3.906], [8.916, 6.3, 3.77], [10.25, 6.338, 0.827], [9.472, 0.961, 9.764], [7.354, 4.522, 10.166], [8.642, 9.445, 8.335], [6.268, 6.407, 3.499], [4.742, 1.824, 9.413], [9.247, 3.508, 4.647], [6.866, 0.037, 5.564], [3.104, 9.602, 0.533], [6.93, 2.345, 4.392]], "Si": [[1.21, 6.754, 0.351], [6.937, 1.582, 5.895], [2.002, 3.389, 3.876], [9.341, 7.916, 3.688], [2.653, 6.725, 8.476], [7.604, 5.937, 2.806], [4.499, 1.537, 7.798], [8.161, 3.044, 3.524], [2.02, 9.347, 9.905], [9.656, 3.018, 6.175], [2.002, 1.619, 6.223], [4.579, 9.164, 1.105], [3.219, 6.955, 5.619], [6.632, 4.026, 0.963], [3.126, 9.511, 7.197], [8.491, 7.779, 8.186], [5.83, 1.21, 10.49], [10.527, 1.366, 2.78], [0.42, 1.267, 10.349], [8.414, 10.285, 9.721], [9.069, 7.622, 0.762]], "Sr": [[6.253, 7.882, 5.577], [6.987, 10.492, 3.033], [9.771, 4.61, 9.487], [9.745, 9.975, 6.005], [2.885, 4.085, 0.328], [1.703, 8.945, 2.887]], "Y": [[4.113, 6.074, 2.984], [0.204, 6.024, 5.69], [6.053, 6.437, 9.73]]}}, "run_times": ["a learned potential's quench at 7 K/ps in LAMMPS, 4 melts to a run, 4 runs (399 to 401 atoms): 3,774 to 4,177 s each on 4 vCPUs (AMD EPYC).", "a learned potential's quench of 6 small cells in LAMMPS (79 atoms): 237 s on 4 vCPUs (AMD EPYC).", "r²SCAN relaxation, 6 runs (79 to 81 atoms): 29 to 76 s each on 16 vCPUs (AMD EPYC).", "r²SCAN single point, 6 runs (79 to 81 atoms): 6 to 17 s each on 16 vCPUs (AMD EPYC, Intel Xeon).", "HSE06 single point, 6 runs (79 to 81 atoms): 12 to 36 s each on 16 vCPUs (AMD EPYC, Intel Xeon)."]}